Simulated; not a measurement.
{"title": "Ordered monolayers of R–SiMe₂(NMe₂) (R = dodecyl) on hydroxylated rutile SnO₂(110), with 4.7 terminal OH and 4.7 bridging OH per nm²", "method": "Plane-wave PAW DFT in VASP 6.6.1, at 0 K with no vibrations. rev-vdW-DF2 relaxed the structures, and r²SCAN+rVV10, optB88-vdW and BEEF-vdW are single points on those. The three vdW-DFs use VASP's recommended PAW datasets at 500 eV, and r²SCAN+rVV10 harder ones at 600 eV. The single points have real-space projectors, a dipole correction and on a metal a finer mesh of k-points than the relaxations. Smearing is Gaussian, of 0.15 eV on a metal and otherwise 0.03, and energies are extrapolated to none. At each density, rigid molecules with extended chains were packed from random starts, the learned potential PET-MAD-S with D3 relaxed and varied the best of those, and DFT relaxed the lowest few. The free molecule is the lowest of up to four conformers, with its chain extended.", "known_errors": "This kind of calculation missed our marks against measured monolayers, each of which was compared at its measured density, or else at the one with the lowest energy per molecule. For 33 layers the change of work function was off by 0.5 to 0.6 eV (69 to 87%, by the functional), mostly too negative, which is about as poor as guessing one value. Only 8 of those were measured from a clean face, and there rev-vdW-DF2 was off by 0.4 eV (56%). The tilts of 22 were off by 23° (109%), mostly too large. The thicknesses of 13 were off by 18%, and the densities of 18 by 19%, both mostly too small. The energies are unchecked. A second, harder search of 55 random layers found a packing over 0.1 eV lower for 3 of them, by up to 0.3 eV (16%). It moved their changes of work function, which depend strongly on the packing, by about 0.14 eV (12%) on average, and by up to 1.6 eV. Finer k-points moved 16 layers' energies by at most 0.02 eV (0.3% on average). The layer is a perfect crystal with at most three molecules in its cell, on a flat face. So small a cell can space the heads unevenly, which overstates a layer's crowding. A real layer has disordered chains, domains and pinholes, and may rebuild the face, as thiolates do on Cu, Ag and Au by binding adatoms. The search started from the stated form of the head, with acidic protons free to move, so another form may be lower. No barrier to forming the layer, or to its falling apart, was calculated. The energies leave out the entropy that a gas loses on binding, and any solvent, so they don't by themselves say which density forms. ", "face": {"name": "hydroxylated rutile SnO₂(110), with 4.7 terminal OH and 4.7 bridging OH per nm²", "made": "The slab was cut from the bulk crystal, with 4 trilayers, of which the lowest 2 are held. Water was split on it, at places that were sought with the learned potential PET-MAD and ranked in r²SCAN+rVV10. Its back has the same ending, which is held too. It keeps the lattice constants of r²SCAN+rVV10, and was relaxed again in each layer's own cell.", "caveat": "Binding on this face changes with the number of layers. On the bare slab, split water is bound about 0.1 eV (6%) more weakly than with five or six."}, "molecule": {"formula": "C₁₆H₃₇NSi", "smiles": "CN(C)[Si](C)(C)CCCCCCCCCCCC", "R": "dodecyl"}, "equation": "O–H* + R–SiMe₂(NMe₂) → O–SiMe₂R* + HNMe₂", "notation": "* marks what is on the face, and a negative energy is downhill from the clean face and the gas. A tilt is from the face's normal, and the thickness runs from the clean face's highest atom to each molecule's highest, both other than H, and is averaged over the cell's molecules. The change of work function is that of the vacuum level over the face, against that under the slab. It leaves out band bending.", "layers": [{"molecules_per_nm²": 3.11, "area_per_molecule_Å²": 32.2, "molecules_in_the_cell": 2, "k_points": "2×3", "energy_of_the_equation_per_molecule_eV": {"rev-vdW-DF2": -1.1, "r²SCAN+rVV10": -1.21, "optB88-vdW": -1.63, "BEEF-vdW": -0.77}, "energy_per_area_in_rev-vdW-DF2_eV_per_nm²": -3.4, "change_of_work_function_eV": {"rev-vdW-DF2": -0.37, "r²SCAN+rVV10": -0.33, "optB88-vdW": -0.37, "BEEF-vdW": -0.36}, "tilt_of_each_tail_degrees": [50, 52], "thickness_Å": 11.3, "gauche_bonds_within_the_cell's_tails": 1, "each_molecule's_bonds_to_the_face_Å": ["Si–O 1.69", "Si–O 1.74"], "packings_relaxed_with_the_potential": 80, "DFT's_other_packings_above_it_eV_per_molecule": [0.08, 0.22]}, {"molecules_per_nm²": 2.33, "area_per_molecule_Å²": 42.9, "molecules_in_the_cell": 1, "k_points": "3×3", "energy_of_the_equation_per_molecule_eV": {"rev-vdW-DF2": -1.49, "r²SCAN+rVV10": -1.55, "optB88-vdW": -2.01, "BEEF-vdW": -1.36}, "energy_per_area_in_rev-vdW-DF2_eV_per_nm²": -3.5, "change_of_work_function_eV": {"rev-vdW-DF2": -0.16, "r²SCAN+rVV10": -0.12, "optB88-vdW": -0.16, "BEEF-vdW": -0.14}, "tilt_of_each_tail_degrees": [64], "thickness_Å": 9.2, "gauche_bonds_within_the_cell's_tails": 0, "each_molecule's_bonds_to_the_face_Å": ["Si–O 1.69"], "packings_relaxed_with_the_potential": 80, "DFT's_other_packings_above_it_eV_per_molecule": [0.1, 0.11]}], "between_the_densities": {"molecules_per_nm²_with_the_lowest_energy_per_molecule": {"rev-vdW-DF2": 2.33, "r²SCAN+rVV10": 2.33, "optB88-vdW": 2.33, "BEEF-vdW": 2.33}, "one_density_is_within_0.05_eV_of_the_lowest_in_every_method": true, "energy_of_each_added_molecule_eV": {"from 2.33 to 3.11 per nm²": {"rev-vdW-DF2": 0.1, "r²SCAN+rVV10": -0.2, "optB88-vdW": -0.5, "BEEF-vdW": 1.0}}, "note": "An added molecule's energy is a small difference between two layers, which magnifies their errors several times."}, "structure_of_one_layer": {"molecules_per_nm²": 2.33, "cell_Å": [[-6.466, 3.666, 0.0], [-5.242, -3.666, 0.0], [0.0, 0.0, 54.0]], "atoms_Å": ["O -8.79 1.29 1.44 held", "H -8.26 1.98 1.00 held", "O -4.61 1.01 2.10 held", "H -5.14 1.76 1.69 held", "O -4.66 -1.71 3.24 held", "Sn -3.21 1.79 3.46 held", "Sn -9.05 1.78 3.39 held", "O -9.61 -0.20 3.63 held", "O -7.07 -1.06 4.74 held", "O -2.67 -1.76 5.45 held", "Sn -7.16 -0.93 6.80 held", "O -9.22 -0.77 6.71 held", "O -2.48 0.76 6.85 held", "Sn -7.77 2.74 6.74 held", "O -9.05 1.78 8.05 held", "O -7.22 -0.84 8.87", "Sn -8.49 -1.81 10.20", "O -2.07 0.17 10.05", "O -9.67 -0.12 10.25", "Sn -2.64 -1.80 10.13", "O -7.11 -1.00 11.53", "O -2.77 -1.63 12.22", "O -6.68 1.13 13.26", "Sn -7.22 -0.83 13.63", "Sn -3.98 -2.68 13.53", "O -2.54 0.83 13.80", "O -9.03 1.77 14.91", "H -8.49 1.03 15.33", "O -7.40 -0.28 15.61", "O -6.17 3.13 1.44 held", "H -10.88 0.14 1.00 held", "O -7.24 -0.82 2.10 held", "H -7.76 -0.08 1.69 held", "O -2.04 0.12 3.24 held", "Sn -5.83 -0.04 3.46 held", "Sn -6.43 3.61 3.39 held", "O -6.99 1.63 3.63 held", "O -4.45 0.78 4.74 held", "O -5.29 -3.59 5.45 held", "Sn -4.54 0.90 6.80 held", "O -6.59 1.06 6.71 held", "O -5.10 -1.07 6.85 held", "Sn -10.39 0.91 6.74 held", "O -6.43 3.61 8.05 held", "O -4.60 0.99 8.88", "Sn -5.87 0.02 10.21", "O -4.69 -1.66 10.05", "O -7.05 1.71 10.24", "Sn -5.26 -3.63 10.13", "O -4.49 0.85 11.52", "O -5.36 -3.48 12.21", "O -9.26 -0.68 13.37", "Sn -4.61 1.01 13.59", "Sn -1.36 -0.84 13.51", "O -5.14 -1.00 13.80", "O -6.41 3.59 14.89", "H -5.87 2.78 15.27", "O -5.06 1.49 15.53", "H -5.74 0.83 15.82", "Si -7.49 -0.95 17.16", "C -5.95 -0.41 18.11", "C -7.54 -2.82 17.17", "C -9.02 -0.16 17.93", "C -9.53 -0.77 19.24", "C -10.98 -0.34 19.51", "C -11.69 -1.03 20.67", "C -13.16 -0.60 20.74", "C -14.01 -1.25 21.83", "C -15.45 -0.73 21.81", "C -16.37 -1.37 22.84", "C -17.80 -0.82 22.79", "C -18.74 -1.45 23.81", "C -20.17 -0.90 23.74", "C -21.12 -1.54 24.74", "H -5.03 -0.85 17.69", "H -5.83 0.68 18.13", "H -6.04 -0.75 19.15", "H -6.58 -3.23 16.82", "H -7.69 -3.16 18.21", "H -8.35 -3.22 16.56", "H -8.84 0.93 18.05", "H -9.82 -0.26 17.17", "H -8.88 -0.46 20.09", "H -9.49 -1.87 19.20", "H -11.02 0.76 19.65", "H -11.56 -0.54 18.59", "H -11.19 -0.80 21.63", "H -11.64 -2.13 20.55", "H -13.63 -0.82 19.76", "H -13.21 0.50 20.85", "H -13.56 -1.07 22.82", "H -14.01 -2.35 21.68", "H -15.87 -0.88 20.80", "H -15.44 0.37 21.96", "H -15.95 -1.23 23.85", "H -16.40 -2.47 22.67", "H -18.21 -0.97 21.77", "H -17.77 0.28 22.95", "H -18.34 -1.29 24.83", "H -18.77 -2.55 23.66", "H -20.56 -1.04 22.71", "H -20.14 0.19 23.90", "H -20.79 -1.36 25.78", "H -21.18 -2.63 24.60", "H -22.14 -1.13 24.65"]}, "run_times": ["rev-vdW-DF2 relaxation of a molecule in VASP, with the learned potential PET-MAD-S choosing the steps, 4 runs (55 atoms): 516 to 1,080 s each on 32 vCPUs (AMD EPYC).", "single points of a molecule in VASP, in rev-vdW-DF2, optB88-vdW, BEEF-vdW (55 atoms): 659 s on 32 vCPUs (AMD EPYC).", "single points of a molecule in VASP, in r²SCAN+rVV10 (55 atoms): 802 s on 32 vCPUs (Intel Xeon).", "rev-vdW-DF2 relaxation of a molecule in VASP, with the learned potential PET-MAD-S choosing the steps (10 atoms): 458 s on 8 vCPUs (AMD EPYC).", "single points of a molecule in VASP, in rev-vdW-DF2, optB88-vdW, BEEF-vdW (10 atoms): 708 s on 8 vCPUs (AMD EPYC).", "single points of a molecule in VASP, in r²SCAN+rVV10 (10 atoms): 599 s on 8 vCPUs (AMD EPYC).", "search over packings with the learned potential PET-MAD-S and D3 (180 atoms): 1,562 s on 32 vCPUs (AMD EPYC).", "rev-vdW-DF2 relaxation in VASP, with the learned potential PET-MAD-S choosing the steps, 12 runs (60 to 180 atoms): 541 to 3,110 s each on 32 vCPUs (AMD EPYC, Intel Xeon).", "single points in VASP, in rev-vdW-DF2, optB88-vdW, BEEF-vdW, 4 runs (60 to 180 atoms): 849 to 1,589 s each on 32 vCPUs (AMD EPYC, Intel Xeon).", "single points in VASP, in r²SCAN+rVV10, 4 runs (60 to 180 atoms): 1,739 to 4,241 s each on 32 vCPUs (AMD EPYC, Intel Xeon).", "single points in VASP, in rev-vdW-DF2, with spin, 2 runs (105 to 180 atoms): 1,496 to 1,630 s each on 32 vCPUs (AMD EPYC).", "search over packings with the learned potential PET-MAD-S and D3 (105 atoms): 875 s on 16 vCPUs (AMD EPYC)."]}